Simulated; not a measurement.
{"reaction": "Al(CH3CH(CH3)O)(CH3)2 + H → Al(CH3CH(CH2)O)(CH3)2 + H2", "what": "Abstraction in the gas: H takes H from C.", "abbreviations": {"CH3CH(CH3)O": "isopropoxide"}, "about": "One reaction of two uncharged molecules in the gas. The first is a precursor for atomic layer or chemical vapour deposition, a fragment of one or the product of its earlier exchanges, and the other a co-reactant, etchant, by-product or radical that it may meet. Such reactions run where doses overlap, and are only analogues of those on a surface. The reaction was listed by rule, so the same pair may react faster in another way, and its molecules may never have been made. Each is taken as a monomer, though some, such as BH3 and many of Al's, dimerise. Formulas show which atoms are joined, and no multiple bonds.", "method": {"program": "PySCF 2.15.1, in Gaussian basis sets with density fitting. Elements beyond Kr have scalar-relativistic core potentials, and lighter ones no relativity.", "search": "The learned potential OrbMol-v2 searched each molecule's shapes, conformers and spins. It sought the path from random guesses with the bonds half made, and by drawing the free molecules together, and followed each saddle down on both sides. Isomers of one complex are taken to interconvert freely.", "structures": "The lowest few forms of each molecule and the lowest path's saddles were relaxed in ωB97X-D3(BJ), in def2-TZVP with def2-SVP on C and H. So were that path's intermediates, and the reactants' complex and the deepest one where the potential binds them by over 34 kJ/mol, in one whole spin. That functional also gave the harmonic vibrations (by finite differences), the dipoles, the Mayer bond orders and the Hirshfeld charges, whose free atoms are spherical, spin-restricted Hartree–Fock ones.", "energies": "Single points on those structures in def2-TZVPD, with no counterpoise correction. ωB97M-V is the main method, and each molecule has the spin that is lowest in it. Open shells are unrestricted, and so is a singlet saddle, pair's complex or molecule with a partly filled d shell, where ωB97X-D3(BJ) finds that lower. Those states were tested for stability only in that functional, from which the others start. The d⁰ molecules of Cr, Ru and Os were tested too, unless a doubt says otherwise, but are taken as open shells only where all four functionals prefer that by 8 kJ/mol or more, since exact exchange favours it. Other singlet molecules are restricted and untested. r²SCAN has no exact exchange, and usually puts barriers too low. Spin–orbit coupling is left out, but for the levels of free O, OH and halogen atoms, which are from separate first-order PBE0 runs in our DFT code.", "CCSD(T)": "On restricted Hartree–Fock orbitals with a frozen core, in def2-TZVPP, plus MP2's change on going to def2-QZVPP. It isn't extrapolated to a complete basis. Transition metals' outer s and p shells, and the d shells of Ga to Br and In to I, are correlated in these valence bases with no counterpoise correction, which overbinds their saddles and complexes (by up to 26 kJ/mol, or 39%, in a few tests in MP2).", "thermal_terms": "Ideal gases at 1 bar, of rigid rotors with unscaled harmonic vibrations, each in one conformer. The entropy of modes under about 100 cm⁻¹ is damped by Grimme's formula. All the methods share these terms.", "rates": "Transition-state theory from the free reactants over each saddle, with Eckart's tunnelling. That is in series with their meeting, as hard spheres 5 Å across, and with the products' parting, by detailed balance with such a meeting (or for a single product, with its falling apart at kT/h). They're forward rates, in the limit of high pressure, with any complex in a steady state. An error of 10 kJ/mol changes one eightfold at 300 °C. The shared entropies' error can be tenfold too, and isn't in the spread."}, "known_errors": ["Against measurements on small molecules, ωB97M-V missed three of our five marks. Its reaction enthalpies are off by 7 kJ/mol on average (8%) in 27 cases with no transition metal, which passed, and by 20 (24%) in 14 with one, which missed. Its 16 rates of abstraction are off threefold on average, which passed. Its 12 other rates are off twentyfold, and their changes between like cases by 106%, which missed. The worst are its only two of transition metals: Ti(NMe2)4 with NH3 is ten million times too slow, for no known reason, and Fe(CO)4 with H2, which changes spin, 20,000 times too fast. Its 20 activation energies are off by 7 kJ/mol (42%), which missed. In that order CCSD(T), which lacks that Ti case, is off by 6%, 16%, elevenfold, eightfold and 21%. Four more cases have no calculated rate. Nearly all the rates are of silanes and germanes, and none is of Mo, W, Ru, Rh or Ir, nor of an exchange between centres, a silylation, an addition to an oxo or a transfer of O.", "In 47 random cases with a rate, most of them small, a separate search from other random starts gave one over ten times higher in 1 (2%), by 300,000 times, and over ten times lower in 2.", "DFT refines only the potential's lowest saddle for a stage, unless that fails. "], "molecules": {"Al(CH3CH(CH3)O)(CH3)2": {"spin": "singlet", "reacting_bonds": ["C–H 1.10 Å, order 0.97"], "charges_e": ["Al +0.61", "C -0.12"], "dipole_D": 0.99, "symmetry_number": 1}, "H": {"spin": "doublet", "dipole_D": 0.0, "symmetry_number": 1}, "Al(CH3CH(CH2)O)(CH3)2": {"spin": "doublet", "charges_e": ["Al +0.60"], "dipole_D": 1.06, "symmetry_number": 1}, "H2": {"spin": "singlet", "reacting_bonds": ["H–H 0.76 Å, order 1.00"], "dipole_D": 0.0, "symmetry_number": 2}}, "reaction_enthalpy_at_298_K_kJ_mol": {"ωB97M-V": -2.4, "PW6B95-D3(BJ)": -5.7, "PBE0-D3(BJ)": -0.9, "r²SCAN-D4": -20.2, "CCSD(T)": -4.9, "range": "19.3 kJ/mol, of values near zero", "signs": "too near zero to tell"}, "of_which_zero_point_kJ_mol": -12.6, "reaction_entropy_at_298_K_J_mol_K": 16.3, "ωB97M-V_reaction_free_energy_at_1_bar_kJ_mol": {"100 °C": -8.7, "200 °C": -10.9, "300 °C": -13.2, "400 °C": -15.7}, "paths": [{"whole_spin": "doublet", "tries": 200, "path": "The lowest found. A lower one may exist.", "stages": [{"saddle_between": "the reactants' complex and the products' complex, by descents on the potential, whose saddle is like this one", "imaginary_mode_cm-1": "1086i", "enthalpy_over_the_free_reactants_at_298_K_kJ_mol": {"ωB97M-V": 33.9, "PW6B95-D3(BJ)": 23.4, "PBE0-D3(BJ)": 19.6, "r²SCAN-D4": 2.6, "CCSD(T)": 37.2, "range": "34.6 kJ/mol, 148% of their mean size", "signs": "agree"}, "of_which_zero_point_kJ_mol": -2.6, "entropy_at_298_K_J_mol_K": -117.5, "parting": ["C–H 1.42 Å, order 0.42"], "forming": ["H–H 0.93 Å, order 0.52"], "other_bonds_between_the_two": ["Al–H 2.23 Å, order 0.18"], "charge_on_the_first_reactants_atoms_e": -0.01, "spin_on_them": 0.73, "structure_Å": "Al 0.00 0.00 0.00; C -0.36 -0.25 -1.90; H -1.37 0.13 -2.16; H -0.34 -1.31 -2.19; H 0.35 0.29 -2.55; C -0.76 -1.11 1.41; H -1.74 -0.71 1.73; H -0.12 -1.14 2.30; H -0.93 -2.15 1.07; C 2.01 3.50 0.32; H 2.18 3.52 1.41; H 1.11 4.08 0.11; H 2.87 3.98 -0.18; C 1.82 2.06 -0.15; H 1.65 2.08 -1.24; C 3.06 1.23 0.13; H 3.92 1.35 -0.54; H 2.55 -0.06 -0.13; H 3.32 1.12 1.19; O 0.72 1.49 0.51; H 2.05 -0.84 -0.25"}], "lowest_complexes_found": [{"what": "the reactants' complex", "enthalpy_over_the_free_reactants_at_298_K_kJ_mol": {"ωB97M-V": -28.6, "PW6B95-D3(BJ)": -36.2, "PBE0-D3(BJ)": -31.8, "r²SCAN-D4": -50.1, "range": "21.5 kJ/mol, 59% of their mean size", "signs": "agree"}, "entropy_at_298_K_J_mol_K": -94.2, "parting": ["C–H 1.10 Å, order 0.97"], "forming": ["H–H 3.76 Å, order 0.00"], "other_bonds_between_the_two": ["Al–H 1.60 Å, order 0.95"], "charge_on_the_first_reactants_atoms_e": 0.18, "spin_on_them": 0.97}]}], "rates": {"°C": [100, 200, 300, 400], "log10_rate_constant_cm3_per_molecule_and_s": {"ωB97M-V": [-16.9, -15.8, -15.0, -14.5], "PW6B95-D3(BJ)": [-15.4, -14.6, -14.1, -13.6], "PBE0-D3(BJ)": [-14.9, -14.2, -13.7, -13.3], "r²SCAN-D4": [-12.6, -12.4, -12.2, -12.0], "CCSD(T)": [-17.4, -16.2, -15.3, -14.7], "range": [4.8, 3.8, 3.1, 2.7]}, "ωB97M-V_log10_chance_per_collision": [-8.2, -7.2, -6.5, -5.9], "ωB97M-V_limited_at_300_°C_by": "a saddle", "ωB97M-V_tunnelling_factor_at_the_highest_saddle": [2.3, 1.7, 1.4, 1.3]}, "run_times": ["search over shapes, conformers and spins, with the learned potential OrbMol-v2, 3 runs (2 to 20 atoms): 12 to 82 s each on 4 vCPUs (AMD EPYC, Intel Xeon).", "ωB97X-D3(BJ) relaxations and vibrations, and single points in four functionals, in PySCF, 2 runs (19 to 20 atoms): 726 to 1,363 s each on 8 vCPUs (AMD EPYC, Intel Xeon).", "ωB97X-D3(BJ) relaxations and vibrations, and single points in four functionals, in PySCF, 2 runs (1 to 2 atoms): 3 to 8 s each on 4 vCPUs (AMD EPYC).", "search for a reaction's path, with the learned potential OrbMol-v2, 2 runs (21 atoms): 398 to 802 s each on 16 vCPUs (AMD EPYC, Intel Xeon).", "ωB97X-D3(BJ) saddle search and vibrations, and single points in four functionals, in PySCF (21 atoms): 1,442 s on 8 vCPUs (Intel Xeon).", "ωB97X-D3(BJ) relaxation of a complex, its vibrations, and single points in four functionals, in PySCF (21 atoms): 1,175 s on 8 vCPUs (Intel Xeon).", "CCSD(T) in a triple-zeta basis, and MP2 in that and a quadruple-zeta one, in PySCF, 2 runs (19 to 21 atoms): 10,458 to 16,259 s each on 32 vCPUs (AMD EPYC).", "CCSD(T) in a triple-zeta basis, and MP2 in that and a quadruple-zeta one, in PySCF (20 atoms): 2,099 s on 16 vCPUs (Intel Xeon).", "CCSD(T) in a triple-zeta basis, and MP2 in that and a quadruple-zeta one, in PySCF, 2 runs (1 to 2 atoms): 2 to 4 s each on 4 vCPUs (AMD EPYC)."]}